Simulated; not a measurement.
{"reaction": "Pt(MeCp)(CH3)3 + Al(C2H5)3 → Pt(C2H5)(MeCp)(CH3)2 + Al(C2H5)2(CH3)", "what": "Exchange of ligands in the gas: CH3 on Pt changes places with C2H5 on the Al of Al(C2H5)3.", "abbreviations": {"MeCp": "methylcyclopentadienyl, C6H7"}, "about": "One reaction of two uncharged molecules in the gas. The first is a precursor for atomic layer or chemical vapour deposition, a fragment of one or the product of its earlier exchanges, and the other a co-reactant, etchant, by-product or radical that it may meet. Such reactions run where doses overlap, and are only analogues of those on a surface. The reaction was listed by rule, so the same pair may react faster in another way, and its molecules may never have been made. Each is taken as a monomer, though some, such as BH3 and many of Al's, dimerise. Formulas show which atoms are joined, and no multiple bonds.", "method": {"program": "PySCF 2.15.1, in Gaussian basis sets with density fitting. Elements beyond Kr have scalar-relativistic core potentials, and lighter ones no relativity.", "search": "The learned potential OrbMol-v2 searched each molecule's shapes, conformers and spins. It sought the path from random guesses with the bonds half made, and by drawing the free molecules together, and followed each saddle down on both sides. Isomers of one complex are taken to interconvert freely.", "structures": "The lowest few forms of each molecule and the lowest path's saddles were relaxed in ωB97X-D3(BJ), in def2-TZVP with def2-SVP on C and H. So were that path's intermediates, and the reactants' complex and the deepest one where the potential binds them by over 34 kJ/mol, in one whole spin. That functional also gave the harmonic vibrations (by finite differences), the dipoles, the Mayer bond orders and the Hirshfeld charges, whose free atoms are spherical, spin-restricted Hartree–Fock ones.", "energies": "Single points on those structures in def2-TZVPD, with no counterpoise correction. ωB97M-V is the main method, and each molecule has the spin that is lowest in it. Open shells are unrestricted, and so is a singlet saddle, pair's complex or molecule with a partly filled d shell, where ωB97X-D3(BJ) finds that lower. Those states were tested for stability only in that functional, from which the others start. The d⁰ molecules of Cr, Ru and Os were tested too, unless a doubt says otherwise, but are taken as open shells only where all four functionals prefer that by 8 kJ/mol or more, since exact exchange favours it. Other singlet molecules are restricted and untested. r²SCAN has no exact exchange, and usually puts barriers too low. Spin–orbit coupling is left out, but for the levels of free O, OH and halogen atoms, which are from separate first-order PBE0 runs in our DFT code.", "thermal_terms": "Ideal gases at 1 bar, of rigid rotors with unscaled harmonic vibrations, each in one conformer. The entropy of modes under about 100 cm⁻¹ is damped by Grimme's formula. All the methods share these terms.", "rates": "Transition-state theory from the free reactants over each saddle, with Eckart's tunnelling. That is in series with their meeting, as hard spheres 5 Å across, and with the products' parting, by detailed balance with such a meeting (or for a single product, with its falling apart at kT/h). They're forward rates, in the limit of high pressure, with any complex in a steady state. An error of 10 kJ/mol changes one eightfold at 300 °C. The shared entropies' error can be tenfold too, and isn't in the spread."}, "known_errors": ["Against measurements on small molecules, ωB97M-V missed three of our five marks. Its reaction enthalpies are off by 7 kJ/mol on average (8%) in 27 cases with no transition metal, which passed, and by 20 (24%) in 14 with one, which missed. Its 16 rates of abstraction are off threefold on average, which passed. Its 12 other rates are off twentyfold, and their changes between like cases by 106%, which missed. The worst are its only two of transition metals: Ti(NMe2)4 with NH3 is ten million times too slow, for no known reason, and Fe(CO)4 with H2, which changes spin, 20,000 times too fast. Its 20 activation energies are off by 7 kJ/mol (42%), which missed. In that order CCSD(T), which lacks that Ti case, is off by 6%, 16%, elevenfold, eightfold and 21%. Four more cases have no calculated rate. Nearly all the rates are of silanes and germanes, and none is of Mo, W, Ru, Rh or Ir, nor of an exchange between centres, a silylation, an addition to an oxo or a transfer of O.", "In 47 random cases with a rate, most of them small, a separate search from other random starts gave one over ten times higher in 1 (2%), by 300,000 times, and over ten times lower in 2.", "DFT refines only the potential's lowest saddle for a stage, unless that fails. "], "molecules": {"Pt(MeCp)(CH3)3": {"spin": "singlet", "reacting_bonds": ["Pt–C 2.05 Å, order 0.95"], "charges_e": ["Pt +0.49"], "dipole_D": 1.75, "symmetry_number": 1}, "Al(C2H5)3": {"spin": "singlet", "reacting_bonds": ["Al–C 1.96 Å, order 1.03"], "charges_e": ["Al +0.57"], "dipole_D": 0.0, "symmetry_number": 3}, "Pt(C2H5)(MeCp)(CH3)2": {"spin": "singlet", "reacting_bonds": ["Pt–C 2.05 Å, order 0.92"], "charges_e": ["Pt +0.49"], "dipole_D": 1.54, "symmetry_number": 1}, "Al(C2H5)2(CH3)": {"spin": "singlet", "reacting_bonds": ["Al–C 1.96 Å, order 1.08"], "charges_e": ["Al +0.58"], "dipole_D": 0.1, "symmetry_number": 1}}, "reaction_enthalpy_at_298_K_kJ_mol": {"ωB97M-V": -19.1, "PW6B95-D3(BJ)": -18.5, "PBE0-D3(BJ)": -18.4, "r²SCAN-D4": -20.5, "range": "2.1 kJ/mol, 11% of their mean size", "signs": "agree"}, "of_which_zero_point_kJ_mol": 0.4, "reaction_entropy_at_298_K_J_mol_K": 2.8, "ωB97M-V_reaction_free_energy_at_1_bar_kJ_mol": {"100 °C": -20.6, "200 °C": -21.5, "300 °C": -22.6, "400 °C": -23.7}, "paths": [{"whole_spin": "singlet", "tries": 272, "path": "The lowest found. A lower one may exist.", "stages": [{"imaginary_mode_cm-1": "100i", "enthalpy_over_the_free_reactants_at_298_K_kJ_mol": {"ωB97M-V": 63.9, "PBE0-D3(BJ)": 54.4, "r²SCAN-D4": 47.7, "range": "16.2 kJ/mol, 29% of their mean size", "signs": "agree"}, "of_which_zero_point_kJ_mol": 10.2, "entropy_at_298_K_J_mol_K": -230.9, "parting": ["Pt–C 2.10 Å, order 0.77", "Al–C 1.98 Å, order 0.88"], "forming": ["Pt–C 2.90 Å, order 0.19", "Al–C 2.35 Å, order 0.34"], "other_bonds_between_the_two": ["Pt–Al 2.98 Å, order 0.13"], "charge_on_the_first_reactants_atoms_e": 0.22, "structure_Å": "Pt 0.00 0.00 0.00; C 0.55 -0.26 -2.01; H 1.57 -0.64 -2.02; H -0.01 -1.04 -2.56; H 0.59 0.66 -2.61; C 1.65 -1.09 0.43; H 1.50 -2.11 0.06; H 1.81 -1.10 1.52; H 2.53 -0.65 -0.06; C 1.21 1.63 -0.06; H 1.74 1.71 0.90; H 0.57 2.51 -0.20; H 1.95 1.59 -0.88; C -1.91 2.21 2.48; H -1.83 2.29 3.58; H -2.86 2.65 2.17; H -1.09 2.82 2.05; C -1.80 0.78 2.04; C -0.59 -0.03 2.15; H 0.23 0.18 2.83; C -0.94 -1.35 1.65; H -0.34 -2.25 1.73; C -2.23 -1.27 1.10; H -2.75 -2.09 0.60; C -2.76 0.03 1.39; H -3.74 0.39 1.08; Al -1.68 0.35 -2.43; C -1.48 0.98 -4.29; H -0.97 0.19 -4.88; H -2.50 1.04 -4.73; C -0.77 2.33 -4.50; H -0.65 2.60 -5.57; H 0.24 2.33 -4.06; H -1.32 3.15 -4.02; C -1.84 1.89 -1.19; H -1.21 2.68 -1.64; H -1.61 1.90 -0.12; C -3.33 2.25 -1.37; H -3.98 1.47 -0.94; H -3.60 3.20 -0.88; H -3.60 2.35 -2.43; C -2.79 -1.27 -2.26; H -3.44 -1.18 -1.38; H -3.47 -1.26 -3.13; C -2.06 -2.62 -2.23; H -2.74 -3.48 -2.15; H -1.46 -2.78 -3.15; H -1.35 -2.69 -1.38"}, {"imaginary_mode_cm-1": "150i", "enthalpy_over_the_free_reactants_at_298_K_kJ_mol": {"ωB97M-V": 66.0, "PW6B95-D3(BJ)": 47.6, "PBE0-D3(BJ)": 57.7, "r²SCAN-D4": 49.6, "range": "18.4 kJ/mol, 33% of their mean size", "signs": "agree"}, "of_which_zero_point_kJ_mol": 13.1, "entropy_at_298_K_J_mol_K": -241.6, "parting": ["Pt–C 2.90 Å, order 0.18", "Al–C 2.42 Å, order 0.28"], "forming": ["Pt–C 2.13 Å, order 0.74", "Al–C 1.99 Å, order 0.92"], "other_bonds_between_the_two": ["Pt–Al 2.76 Å, order 0.17"], "charge_on_the_first_reactants_atoms_e": 0.13, "structure_Å": "Pt 0.00 0.00 0.00; C -1.71 1.10 -0.14; H -2.43 0.60 -0.79; H -2.15 1.23 0.86; H -1.47 2.09 -0.57; C 2.19 -1.78 -0.66; H 2.46 -2.68 -1.26; H 2.22 -0.95 -1.37; H 2.97 -1.63 0.09; C -0.53 -0.58 -1.90; H 0.23 -1.26 -2.32; H -0.58 0.32 -2.52; H -1.50 -1.09 -1.92; C 3.46 1.33 -1.24; H 2.95 1.10 -2.19; H 3.91 2.34 -1.35; H 4.27 0.61 -1.09; C 2.49 1.31 -0.09; C 2.65 0.70 1.14; H 3.50 0.08 1.44; C 1.47 0.93 1.93; H 1.31 0.59 2.95; C 0.64 1.81 1.23; H -0.25 2.31 1.62; C 1.18 1.93 -0.11; H 0.85 2.66 -0.86; Al 0.60 -2.69 0.12; C 1.06 -3.52 1.86; H 1.49 -4.50 1.58; H 0.14 -3.77 2.42; C 2.04 -2.77 2.77; H 3.00 -2.57 2.25; H 1.65 -1.80 3.09; H 2.29 -3.34 3.69; C -1.33 -1.43 0.86; H -1.27 -2.53 0.73; H -2.28 -1.22 0.34; C -1.46 -1.15 2.36; H -2.29 -1.73 2.80; H -1.66 -0.09 2.56; H -0.54 -1.43 2.89; C -0.34 -3.90 -1.14; H -0.78 -4.72 -0.54; H -1.21 -3.41 -1.62; C 0.56 -4.50 -2.23; H 0.96 -3.72 -2.90; H 0.04 -5.24 -2.86; H 1.44 -5.01 -1.79"}], "lowest_complexes_found": [{"what": "the products' complex", "enthalpy_over_the_free_reactants_at_298_K_kJ_mol": {"ωB97M-V": -39.6, "PW6B95-D3(BJ)": -46.2, "PBE0-D3(BJ)": -34.3, "r²SCAN-D4": -32.4, "range": "13.8 kJ/mol, 36% of their mean size", "signs": "agree"}, "entropy_at_298_K_J_mol_K": -218.6, "parting": ["Pt–C 4.20 Å, order 0.00", "Al–C 3.25 Å, order 0.02"], "forming": ["Pt–C 2.07 Å, order 0.97", "Al–C 1.96 Å, order 1.17"], "charge_on_the_first_reactants_atoms_e": 0.08}, {"what": "the reactants' complex", "enthalpy_over_the_free_reactants_at_298_K_kJ_mol": {"ωB97M-V": -21.2, "PW6B95-D3(BJ)": -28.9, "PBE0-D3(BJ)": -16.4, "r²SCAN-D4": -12.2, "range": "16.7 kJ/mol, 85% of their mean size", "signs": "agree"}, "entropy_at_298_K_J_mol_K": -213.6, "parting": ["Pt–C 2.06 Å, order 0.99", "Al–C 1.99 Å, order 1.04"], "forming": ["Pt–C 4.08 Å, order 0.00", "Al–C 3.20 Å, order 0.04"], "charge_on_the_first_reactants_atoms_e": 0.2}, {"what": "an intermediate with both the old and the new bonds", "enthalpy_over_the_free_reactants_at_298_K_kJ_mol": {"ωB97M-V": 40.2, "PW6B95-D3(BJ)": 30.2, "PBE0-D3(BJ)": 28.2, "r²SCAN-D4": 22.1, "range": "18.1 kJ/mol, 60% of their mean size", "signs": "agree"}, "entropy_at_298_K_J_mol_K": -234.0, "parting": ["Pt–C 2.27 Å, order 0.48", "Al–C 2.19 Å, order 0.48"], "forming": ["Pt–C 2.22 Å, order 0.49", "Al–C 2.11 Å, order 0.62"], "other_bonds_between_the_two": ["Pt–Al 2.53 Å, order 0.29", "H–Al 1.98 Å, order 0.17"], "charge_on_the_first_reactants_atoms_e": 0.12}]}], "rates": {"°C": [100, 200, 300, 400], "log10_rate_constant_cm3_per_molecule_and_s": {"ωB97M-V": [-28.2, -25.9, -24.4, -23.3], "PBE0-D3(BJ)": [-27.0, -25.0, -23.6, -22.6], "r²SCAN-D4": [-25.9, -24.1, -22.9, -22.0], "range": [2.3, 1.8, 1.5, 1.3]}, "ωB97M-V_log10_chance_per_collision": [-18.6, -16.4, -14.9, -13.8], "ωB97M-V_limited_at_300_°C_by": "a saddle", "ωB97M-V_tunnelling_factor_at_the_highest_saddle": [1.0, 1.0, 1.0, 1.0]}, "doubts": ["Some of these results are doubtful; see the notes after them."], "notes_on_the_results": {"doubts": ["The singlet saddle didn't converge in PW6B95-D3(BJ).", "DFT didn't confirm the potential's lowest saddle for a stage of the singlet path, so the one given is from its next, which was up to 39 kJ/mol higher."]}, "run_times": ["search over shapes, conformers and spins, with the learned potential OrbMol-v2, 2 runs (26 to 29 atoms): 144 to 205 s each on 16 vCPUs (AMD EPYC).", "ωB97X-D3(BJ) relaxations and vibrations, and single points in four functionals, in PySCF, 4 runs (19 to 29 atoms): 505 to 7,083 s each on 8 vCPUs (AMD EPYC, Intel Xeon).", "search over shapes, conformers and spins, with the learned potential OrbMol-v2, 2 runs (19 to 22 atoms): 76 to 98 s each on 4 vCPUs (AMD EPYC).", "search for a reaction's path, with the learned potential OrbMol-v2 (48 atoms): 5,822 s on 16 vCPUs (AMD EPYC).", "ωB97X-D3(BJ) saddle search and vibrations, and single points in four functionals, in PySCF (48 atoms): 21,523 s on 32 vCPUs (AMD EPYC).", "a saddle search in PySCF, with no result as it passed its time limit: 60,004 s on 32 vCPUs (AMD EPYC).", "ωB97X-D3(BJ) saddle search and vibrations, and single points in four functionals, in PySCF (48 atoms): 58,859 s on 60 vCPUs (Intel Xeon).", "ωB97X-D3(BJ) relaxation of a complex, its vibrations, and single points in four functionals, in PySCF, 3 runs (48 atoms): 13,355 to 17,972 s each on 32 vCPUs (AMD EPYC).", "search for a reaction's path, with the learned potential OrbMol-v2 (48 atoms): 5,096 s on 32 vCPUs (AMD EPYC)."]}